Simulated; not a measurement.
{"formula": "ZrMn4Ge6", "space_group": "Fmm2", "property": "altermagnetism and spin splitting", "method": {"name": "r²SCAN", "program": "dft", "known_error": "Its classing of a given order agreed with a second analysis for all 137 antiferromagnets in our tests, so it is as sure as the calculated order and structure."}, "notes": ["The remaining notes are on the crystal's structure and ground state.", "r²SCAN can give a metal moments that are too large, or that the real one lacks, and can choose the wrong order."], "values": {"is_altermagnet": false, "largest_spin_moment_within_a_sphere_μB": 2.3, "best_other_order_less_best_altermagnet_meV_per_magnetic_atom": -64}, "structure": {"cell": {"a": 8.876, "b": 8.989, "c": 8.814}, "sites": [["Zr", "4a", 0, 0, 0], ["Mn", "8c", 0, 0.1696, 0.4593], ["Mn", "8d", 0.167, 0, 0.6087], ["Ge", "8b", 0.25, 0.25, 0.0225], ["Ge", "8c", 0, 0.1921, 0.7337], ["Ge", "8d", 0.1728, 0, 0.3177]], "relaxed_in": "r²SCAN", "starting_structure": "a guess, made by putting other elements into a known structure and scaling its cell"}, "ground_state": {"method": "r²SCAN", "program": "dft", "energy_above_hull_meV_per_atom": 248, "magnetic_order": "antiferromagnetic"}, "notes_on_the_results": {"notes": ["In the calculated order, spins are parallel out to 3.05 Å, and opposed in all of the Mn1–Mn2 pairs at 4.39 Å and in half at 4.54 Å. An element's sites are numbered as they come in the structure. The real crystal's pattern can be another.", "It isn't an altermagnet, since a translation takes one spin's atoms to the other's, which makes the two spins' bands the same at every k-point. Of the orders that were searched, the best altermagnet lies 64 meV per Mn higher. That compares the best order of each sort on the structure and k-points of the search's rougher runs, and so leaves out what each gains by relaxing.", "The remaining notes are on the crystal's structure and ground state.", "The crystal's relaxation began in space group I-42m with 11 atoms in the primitive cell, and didn't keep that symmetry."]}}